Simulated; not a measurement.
{"series": "Single impacts of Ar at 50 eV on Si₀.₅Ge₀.₅(100), at 75° from the normal, aimed at point 1 of an evenly scattered sequence", "what_changes": "the surface's ending or coverage, and with it the atoms at the aim", "about": "These values are gathered from the members' own records, and the series may have further members that aren't given here. A pair of members is compared in the methods that have both. The methods disagree on it if two put it in opposite orders, each by more than any stated margin, and it's otherwise too close to tell if one is within that margin. Signs are counted likewise. A percentage is null where the mean size is within the margin. Agreement between methods doesn't show that they're right.", "quantities": [{"quantity": "the share of its energy that the projectile takes away, in %", "methods_and_checks": ["Each value is from one trajectory of a neutral atom into a slab at rest, by Born–Oppenheimer dynamics in VASP in the functional that is named. It hasn't been checked against measurements. The periodic cells are small, which can change what leaves and the damage. Such cells were tested against much larger ones with Ar, on a learned potential. Where either cell lost an atom off its top, both lost as many in about 70%. The counts of broken bonds differed by 28% of their mean. Bonds are judged by distance."], "members": [{"member": "Si₀.₅Ge₀.₅(100)-(2×1), with one Cl on each dimer atom", "note": "In r²SCAN: The Ar is reflected, and keeps 47.00 eV (94.0% of its energy). Nothing else leaves within 551 fs. No bond is left broken or new. Its own record lists a doubt.", "r²SCAN": 94.0}, {"member": "bare Si₀.₅Ge₀.₅(100), with buckled dimers (p(2×2))", "note": "In r²SCAN: The Ar is reflected, and keeps 48.81 eV (97.6% of its energy). Nothing else leaves within 180 fs. No bond is left broken or new. Its own record lists a doubt.", "r²SCAN": 97.6}]}, {"quantity": "the projectile's greatest depth beneath the top layer of Si and Ge atoms, in Å", "methods_and_checks": ["Each value is from one trajectory of a neutral atom into a slab at rest, by Born–Oppenheimer dynamics in VASP in the functional that is named. It hasn't been checked against measurements. That layer's height is the one above which the slab at rest has about one such atom per 30 Å²."], "members": [{"member": "Si₀.₅Ge₀.₅(100)-(2×1), with one Cl on each dimer atom", "note": "Its highest Si, which is bonded to 3 Ge and 1 Cl, lies 0.0 Å above that layer, and its highest atom of any kind 2.1 Å. Its own record lists a doubt.", "r²SCAN": -3.69}, {"member": "bare Si₀.₅Ge₀.₅(100), with buckled dimers (p(2×2))", "note": "Its highest Ge, which is bonded to 2 Ge and 1 Si, lies 0.9 Å above that layer, and its highest atom of any kind 0.9 Å. Its own record lists a doubt."}]}, {"quantity": "the greatest kinetic energy of any of the slab's atoms, in eV", "methods_and_checks": ["Each value is from one trajectory of a neutral atom into a slab at rest, by Born–Oppenheimer dynamics in VASP in the functional that is named. It hasn't been checked against measurements."], "members": [{"member": "Si₀.₅Ge₀.₅(100)-(2×1), with one Cl on each dimer atom", "note": "Its own record lists a doubt.", "r²SCAN": 0.85}, {"member": "bare Si₀.₅Ge₀.₅(100), with buckled dimers (p(2×2))", "note": "Its own record lists a doubt.", "r²SCAN": 0.58}]}, {"quantity": "the potential energy at the step with the greatest force on the projectile, in eV", "methods_and_checks": ["Single points in VASP on structures from one r²SCAN trajectory for each member, counted from the slab at rest and the projectile far away. All the methods share those structures, and what an impact leaves is partly chance, so their agreement doesn't make a jump between members a trend. No such energy has been checked against a measurement."], "members": [{"member": "Si₀.₅Ge₀.₅(100)-(2×1), with one Cl on each dimer atom", "note": "Its own record lists a doubt.", "r²SCAN": 2.86, "r²SCAN+rVV10": 2.78, "PBEsol": 2.54, "RPBE": 3.03, "HSE06": 2.84}, {"member": "bare Si₀.₅Ge₀.₅(100), with buckled dimers (p(2×2))", "note": "Its own record lists a doubt.", "r²SCAN": 4.06, "r²SCAN+rVV10": 3.93, "PBEsol": 3.65, "RPBE": 4.5, "HSE06": 4.21}], "agreement": {"margin": 0.2, "all methods": {"on_each_member's_sign": {"agree": 2, "disagree": 0}, "on_each_pair's_order": {"agree": 1, "disagree": 0}}, "r²SCAN+rVV10 against r²SCAN": {"on_each_member's_sign": {"agree": 2, "disagree": 0}, "on_each_pair's_order": {"agree": 1, "disagree": 0}, "mean_difference": -0.105, "mean_absolute_difference_as_percent_of_the_mean_size": 3.0, "mean_absolute_difference_in_changes_between_members_as_percent_of_their_mean_size": 4.2}, "PBEsol against r²SCAN": {"on_each_member's_sign": {"agree": 2, "disagree": 0}, "on_each_pair's_order": {"agree": 1, "disagree": 0}, "mean_difference": -0.365, "mean_absolute_difference_as_percent_of_the_mean_size": 10.5, "mean_absolute_difference_in_changes_between_members_as_percent_of_their_mean_size": 7.5}, "RPBE against r²SCAN": {"on_each_member's_sign": {"agree": 2, "disagree": 0}, "on_each_pair's_order": {"agree": 1, "disagree": 0}, "mean_difference": 0.305, "mean_absolute_difference_as_percent_of_the_mean_size": 8.8, "mean_absolute_difference_in_changes_between_members_as_percent_of_their_mean_size": 22.5}, "HSE06 against r²SCAN": {"on_each_member's_sign": {"agree": 2, "disagree": 0}, "on_each_pair's_order": {"agree": 1, "disagree": 0}, "mean_difference": 0.065, "mean_absolute_difference_as_percent_of_the_mean_size": 2.5, "mean_absolute_difference_in_changes_between_members_as_percent_of_their_mean_size": 14.2}}}]}